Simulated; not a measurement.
{"formula": "NpHAt2", "space_group": "R3m", "property": "effective masses", "method": {"name": "r²SCAN+rVV10 without spin–orbit coupling or phonons, as the bare bands' conductivity masses, averaged over each edge's carriers at 300 K", "program": "The DFT code and BoltzTraP2 26.3.1"}, "notes": ["A carrier's mass is the harmonic mean over directions.", "The distance to the next band is the least at one k-point, among the states within 0.1 eV of the edge.", "The masses are averaged over magnetic domains.", "The moments are held in their order, which a real crystal may have lost at 300 K. Another order, even of nearly the same energy, can halve or double a heavy mass.", "The magnetic cell is 4 times as large as the crystal's primitive cell. That folds the bands, so the next band can be the same one, brought from another wavevector.", "In reality an actinide's 5f bands are much changed by spin–orbit coupling and by correlation, which are left out, so the figures for any edge that is made of them are only a rough guide.", "The remaining notes are on the crystal's structure and ground state.", "Nearly all the compounds of At from which the hull is built are copies of like elements' compounds, so a missing competing phase is likelier than usual.", "Spin–orbit coupling, left out unless a result names it, is strong in At. In our r²SCAN tests it raised four astatides' formation energies by 0.2 eV per At atom, lowered KAtF₄'s by as much, and narrowed the astatides' gaps by up to 0.9 eV.", "A partly filled 5f shell has several states in r²SCAN, and a calculation can end in one that is up to 0.1 eV per atom above the lowest, with another gap and another ranking of the magnetic orders.", "The ground state's moments on neptunium are the spins alone, without the orbital moments that spin–orbit coupling brings. The real moments on neptunium, and their order, may be quite different, or they may vanish.", "r²SCAN puts the filled 5f levels of neptunium too high and the empty ones too low, so the real gap may be much wider than r²SCAN's.", "With spin–orbit coupling a gap in r²SCAN+rVV10 is usually too narrow, so it needn't be nearer the real one than the gap without.", "r²SCAN+rVV10 can choose the wrong magnetic order, or give one to a crystal that really has none."], "caution": "Some of these results are doubtful; see the notes after them.", "values": {"electron_mass_mₑ": 3.6, "electron_masses_by_direction_mₑ": {"in the ab plane": 5.9, "along c": 2.0}, "electron_density_of_states_mass_mₑ": 2.9, "effective_density_of_conduction_states_at_300_K_per_cm3": 1.2e+20, "distance_to_the_next_conduction_band_of_its_spin_eV": 0.0, "hole_mass_mₑ": 11, "hole_masses_by_direction_mₑ": {"in the ab plane": 8.3, "along c": 46}, "hole_density_of_states_mass_mₑ": 10, "effective_density_of_valence_states_at_300_K_per_cm3": 8.1e+20, "distance_to_the_next_valence_band_of_its_spin_eV": 0.0}, "structure": {"cell": {"a": 4.15, "c": 24.022}, "sites": [["Np", "3a", 0, 0, 0], ["H", "3a", 0, 0, 0.3321], ["At", "3a", 0, 0, 0.5726], ["At", "3a", 0, 0, 0.7608]], "relaxed_in": "r²SCAN+rVV10", "starting_structure": "a guess, made by putting other elements into another crystal's structure, with its cell estimated from like compounds, by learned potentials and a fit to DFT's volumes"}, "ground_state": {"method": "r²SCAN+rVV10", "program": "dft", "energy_above_hull_meV_per_atom": 0, "magnetic_order": "antiferromagnetic", "kind_of_order_is_decided_in_this_method": false}, "notes_on_the_results": {"notes": ["The gap of these bands, 1.58 eV, is well under HSE06's, 2.82, so their edges may be other states than the real ones, or have other shapes.", "The remaining notes are on the crystal's structure and ground state.", "The crystal's relaxation began in space group Cm with 4 atoms in the primitive cell, and ended within 0.03 Å of the higher symmetry of space group R3m.", "The ground state's band edges weren't searched for again with spin–orbit coupling, so its gap with that may be too wide.", "Its orders lie further apart than couplings of spins could put them, mostly by their fillings of the 5f orbitals, so the order is in doubt."], "on_the_method": {"known_error": "We have no test on magnets or on bands as narrow as its electrons' and holes', whose masses depend strongly on the functional, and whose real carriers often hop as small polarons."}}, "run_times": {"this_property": ["r²SCAN+rVV10 single point with band energies, 5 runs (16 atoms, 108 k-points, spin-polarised): from 45 min (bands at 265 k-points) to 84 min (bands at 320 k-points) on 16 vCPUs (Intel Xeon), summing to 4.9 h.", "BoltzTraP2, band interpolation and Boltzmann transport (16 atoms, 28 bands, 590 irreducible k-points): 10 s on 4 vCPUs (Intel Xeon).", "Together these used 78 vCPU-hours."]}}